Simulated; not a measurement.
{"material": "amorphous As₄₃Si₉Te₄₈", "family": "chalcogenide glasses", "design": {"Ge": 0, "As": 43, "Sb": 0, "Si": 9, "Ga": 0, "chalcogens": {"Te": 100}}, "nominal_atomic_percent": {"As": 43, "Si": 9, "Te": 48.0}, "method": "One small cell of this glass, which a learned potential quenched from the melt. r²SCAN-D3 in the DFT code relaxed the atoms without spin, in a cell whose volume the potential had set, and HSE06 was run on the result. A gap lies between a cell's highest filled and lowest empty levels at Γ. The gap without tail states leaves about four orbitals per hundred atoms out of each band. The formation energy is from the elements' crystals, with no correction. The quench is many orders of magnitude faster than any real melt's, and the glass has no hydrogen or pores, so a deposited film may be denser or lighter. This composition may crystallise or unmix when it is really melted. In tests r²SCAN-D3 lowered the potential's resting cells by 20 to 75 meV/atom, so the potential's structures are approximate.", "check_against_measurements": "None of these values has been checked against measurements.", "atoms_in_the_cell": {"As": 34, "Si": 7, "Te": 38}, "shows_crystalline_order": false, "formation_energy_ev_per_atom": 0.087, "r2scan_gap_ev": 0.682, "r2scan_gap_without_tail_states_ev": 1.109, "hse06_gap_ev": 0.941, "hse06_gap_without_tail_states_ev": 1.473, "relaxation": {"converged": true, "steps": 14, "energy_change_ev": -1.81, "largest_force_left_ev_per_angstrom": 0.049}, "structure_from_the_learned_potential": {"cubic_cell_side_angstrom": 13.597, "positions_angstrom": {"As": [[9.965, 6.202, 13.008], [5.632, 9.863, 5.083], [12.996, 3.315, 11.176], [4.4, 9.218, 0.356], [11.205, 6.006, 9.173], [6.841, 2.512, 4.994], [9.314, 1.962, 1.558], [4.546, 11.097, 6.944], [12.058, 3.328, 4.029], [6.222, 5.983, 5.784], [1.643, 1.267, 9.01], [7.467, 11.358, 4.33], [6.578, 4.611, 3.679], [10.974, 8.795, 2.387], [2.187, 9.087, 8.567], [4.805, 1.39, 4.144], [13.546, 2.65, 7.766], [11.424, 0.991, 0.675], [2.844, 12.557, 5.797], [3.362, 3.435, 9.403], [3.658, 7.062, 8.368], [5.786, 3.78, 6.865], [4.64, 0.559, 10.496], [7.291, 7.489, 1.912], [6.224, 1.953, 13.403], [13.554, 13.304, 4.095], [11.452, 12.053, 4.582], [3.569, 1.302, 6.321], [13.125, 8.909, 13.446], [10.356, 2.349, 5.556], [0.049, 8.244, 7.639], [0.072, 7.17, 11.735], [3.897, 1.474, 12.703], [6.177, 12.815, 7.698]], "Si": [[11.723, 11.073, 2.43], [6.479, 11.305, 9.564], [12.705, 1.421, 2.686], [9.786, 5.082, 10.874], [12.319, 7.901, 4.161], [1.793, 8.637, 10.899], [11.754, 7.914, 10.504]], "Te": [[8.443, 12.07, 6.665], [1.395, 8.144, 1.56], [0.352, 0.861, 11.243], [10.932, 6.241, 5.5], [10.068, 4.25, 2.534], [7.426, 5.698, 13.558], [1.372, 2.586, 5.538], [10.436, 2.643, 11.116], [0.527, 11.8, 2.001], [9.759, 8.578, 11.907], [6.474, 13.348, 1.192], [4.413, 11.592, 11.04], [10.304, 12.156, 0.662], [3.75, 12.836, 1.333], [3.826, 10.715, 3.365], [8.129, 3.591, 7.972], [13.067, 4.07, 0.108], [4.194, 3.697, 3.024], [7.238, 1.017, 11.072], [9.093, 9.247, 4.219], [6.582, 9.027, 8.599], [13.516, 9.74, 5.431], [8.443, 11.95, 10.99], [1.131, 12.374, 7.791], [3.384, 3.954, 11.944], [4.664, 7.167, 2.017], [1.159, 10.661, 12.262], [9.544, 0.488, 3.849], [11.685, 0.831, 7.237], [4.012, 7.721, 11.742], [1.688, 5.313, 8.736], [7.027, 9.64, 0.415], [1.156, 2.349, 1.484], [3.745, 6.822, 5.715], [0.363, 6.228, 3.207], [12.278, 9.934, 9.116], [9.619, 7.44, 7.641], [7.354, 5.077, 10.185]]}}, "structure_relaxed_by_dft": {"cubic_cell_side_angstrom": 13.597, "positions_angstrom": {"As": [[10.01, 6.143, 12.931], [5.608, 10.024, 5.034], [13.132, 3.509, 11.031], [4.299, 8.928, 0.342], [11.072, 6.212, 9.069], [6.832, 2.611, 5.135], [9.018, 1.906, 1.891], [4.49, 11.096, 6.958], [12.004, 3.319, 3.866], [6.021, 5.962, 5.617], [1.855, 1.565, 8.76], [7.613, 11.361, 4.382], [6.455, 4.534, 3.565], [10.767, 8.884, 2.501], [2.144, 8.972, 8.549], [5.117, 1.08, 4.122], [0.227, 2.859, 7.347], [11.009, 1.009, 0.792], [2.752, 12.532, 5.881], [4.256, 3.811, 9.914], [3.636, 7.009, 8.177], [5.583, 3.87, 6.897], [4.477, 0.635, 10.691], [7.256, 7.252, 1.787], [6.266, 1.734, 0.096], [13.292, 13.357, 4.284], [11.168, 12.166, 4.633], [3.746, 1.189, 6.218], [13.208, 8.819, 13.446], [10.523, 2.465, 5.624], [13.544, 8.307, 7.617], [13.565, 7.099, 11.671], [3.928, 1.43, 12.974], [6.082, 12.795, 7.78]], "Si": [[11.418, 11.188, 2.473], [6.448, 11.308, 9.639], [12.544, 1.327, 2.636], [9.747, 5.159, 10.744], [12.271, 7.918, 4.131], [1.796, 8.45, 10.878], [11.71, 8.017, 10.466]], "Te": [[8.37, 11.968, 6.855], [1.484, 8.19, 1.599], [0.59, 1.132, 11.061], [10.948, 6.289, 5.493], [9.906, 4.224, 2.623], [7.52, 5.446, 13.441], [1.804, 2.695, 5.249], [10.561, 2.752, 10.9], [0.138, 11.925, 1.836], [9.831, 8.625, 12.034], [6.474, 12.926, 1.132], [4.523, 11.583, 11.308], [9.937, 12.169, 0.709], [3.647, 12.84, 1.568], [3.825, 10.507, 3.189], [7.954, 3.688, 7.902], [13.467, 4.246, 13.558], [4.369, 3.136, 2.66], [7.097, 1.361, 10.992], [8.827, 9.022, 4.344], [6.921, 8.944, 9.112], [0.113, 9.638, 5.344], [8.384, 12.486, 10.807], [1.402, 12.629, 8.168], [3.949, 4.116, 12.42], [4.617, 6.869, 1.949], [1.241, 10.516, 12.254], [9.241, 0.568, 4.274], [12.169, 0.801, 6.843], [4.112, 7.626, 11.544], [2.053, 5.034, 9.013], [6.917, 9.427, 0.378], [0.965, 2.092, 1.307], [3.595, 6.974, 5.526], [0.172, 6.209, 2.993], [12.242, 10.052, 9.09], [9.465, 7.647, 7.544], [7.253, 5.109, 10.201]]}}, "run_times": ["a learned potential's quench at 0.5 K/ps in LAMMPS, 4 melts to a run, 4 runs (400 atoms): 5,514 to 5,578 s each on 4 vCPUs (AMD EPYC).", "a learned potential's quench of 6 small cells in LAMMPS (79 atoms): 197 s on 4 vCPUs (AMD EPYC).", "r²SCAN-D3 relaxation, 6 runs (79 atoms): 157 to 510 s each on 16 vCPUs (AMD EPYC).", "r²SCAN-D3 single point, 6 runs (79 atoms): 9 to 17 s each on 16 vCPUs (AMD EPYC, Intel Xeon).", "HSE06 single point, 6 runs (79 atoms): 27 to 56 s each on 16 vCPUs (AMD EPYC, Intel Xeon)."]}